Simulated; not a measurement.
{"formula": "Fr2Gd4Cu4S9", "space_group": "C2/m", "property": "magnetic ground state among collinear orders", "method": {"name": "r²SCAN", "program": "dft", "known_error": "On compounds whose moments are Gd's in our tests, it told rightly whether a magnet has a net moment or is an antiferromagnet in 74 of 88, and gave a net moment to 14 of the 68 antiferromagnets."}, "notes": ["The moments are spins alone, and a site's is that within a sphere whose radius is about 0.4 of its atom's shortest bond.", "A label such as Gd1 counts that element's sites, in the structure's order.", "The values with spin–orbit coupling rest on a further run, with no atom moved and the spins started along c. All the others leave it out.", "Nearly all the compounds of Fr from which the hull is built are copies of like elements' compounds, so a missing competing phase is likelier than usual."], "caution": "Some of these results are doubtful; see the notes after them.", "values": {"magnetic_order": "antiferromagnetic", "kind_of_order_is_decided_in_this_method": true, "net_moment_μB_per_formula_unit": 0.0, "site_moments_μB": {"Gd1": [6.95, -6.95], "Gd2": [6.96, -6.96]}, "with_spin_orbit": {"sizes_of_spin_moments_μB": {"Gd": 6.93}}, "without_it_on_the_same_k_points": {"sizes_of_spin_moments_μB": {"Gd": 6.96}}, "list_of_orders": [{"order": "the ground state's order (spins opposed in none of the Gd1–Gd1 pairs at 4.01 Å, all at 4.08 Å, all of the Gd2–Gd2 pairs at 4.15 Å, all of the Gd1–Gd2 pairs at 5.48 Å, all of the Gd2–Gd2 pairs at 5.77 Å and all of the Gd1–Gd1 pairs at 6.29 Å)", "energy_meV_per_magnetic_atom": -3.2}, {"order": "spins opposed in all of the Gd1–Gd1 pairs at 4.01 Å, half at 4.08 Å, none of the Gd2–Gd2 pairs at 4.15 Å, all of the Gd1–Gd2 pairs at 5.48 Å, all of the Gd2–Gd2 pairs at 5.77 Å and all of the Gd1–Gd1 pairs at 6.29 Å", "energy_meV_per_magnetic_atom": -2.8}, {"order": "spins opposed in all of the Gd1–Gd1 pairs at 4.01 Å, half at 4.08 Å, none of the Gd2–Gd2 pairs at 4.15 Å, all of the Gd1–Gd2 pairs at 5.48 Å, all of the Gd2–Gd2 pairs at 5.77 Å and none of the Gd1–Gd1 pairs at 6.29 Å", "energy_meV_per_magnetic_atom": -2.8}, {"order": "parallel spins", "energy_meV_per_magnetic_atom": 0}]}, "structure": {"cell": {"a": 14.146, "b": 4.007, "c": 16.566, "beta": 107.33}, "sites": [["Fr", "4i", 0.0302, 0, 0.766], ["Gd", "4i", 0.2273, 0, 0.5999], ["Gd", "4i", 0.3474, 0, 0.9467], ["Cu", "4i", 0.233, 0, 0.2096], ["Cu", "4i", 0.4291, 0, 0.5375], ["S", "2a", 0, 0, 0], ["S", "4i", 0.1438, 0, 0.4283], ["S", "4i", 0.2902, 0, 0.0932], ["S", "4i", 0.33, 0, 0.774], ["S", "4i", 0.3995, 0, 0.3882]], "relaxed_in": "r²SCAN", "starting_structure": "a guess, made by putting other elements into another crystal's structure, with its cell estimated from like compounds, by learned potentials and a fit to DFT's volumes"}, "ground_state": {"method": "r²SCAN", "program": "dft", "energy_above_hull_meV_per_atom": 6}, "notes_on_the_results": {"notes": ["By their coarse meshes of k-points, the list's energies can be several meV off.", "Spins are parallel out to 4.01 Å, and opposed in all of the Gd1–Gd1 pairs at 4.08 Å and in all of the Gd2–Gd2 pairs at 4.15 Å. The spins form alternating (1 0 −1) layers, 2.8 to 3.3 Å apart. The pairs that S bridges at over 140° are Gd–S–Gd at 5.48 Å (155°) and 5.77 Å (180°), all opposed.", "This is the lowest state found from 26 collinear starts. The list's distances and energies, per Gd, are from rougher runs with fewer k-points, on the structure relaxed from parallel spins. With the full k-points, and relaxed only where that promised a gain, this state lies 3.2 meV per Gd below parallel spins. Relaxing this order promised next to no gain, so its structure is the one to which the parallel start relaxed. The list leaves out further states, from −2.7 up.", "At its size, the gap in r²SCAN is typically 20 to 40% too narrow, by our tests, and can be under half the real one."]}}